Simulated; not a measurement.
{"formula": "BaSnSi2O6", "space_group": "Cmcm", "property": "effective masses", "method": {"name": "r²SCAN without spin–orbit coupling or phonons, as the bare bands' conductivity masses, averaged over each edge's carriers at 300 K", "program": "The DFT code and BoltzTraP2 26.3.1", "known_error": "We have no test on bands as narrow as its holes', whose masses depend strongly on the functional, and whose real carriers often hop as small polarons, while in our tests the electrons' masses of 12 semiconductors were 8% off HSE06's."}, "notes": ["A carrier's mass is the harmonic mean over directions.", "The distance to the next band is the least at one k-point, among the states within 0.1 eV of the edge.", "Spin–orbit coupling on its heavy atoms can change the masses markedly.", "Coordinates of k are in the reciprocal axes of the conventional cell.", "The remaining notes are on the crystal's structure and ground state.", "The gap in r²SCAN is typically 20 to 30% too narrow, by our tests."], "values": {"electron_mass_mₑ": 0.82, "electron_masses_by_direction_mₑ": {"along a": 0.61, "along c": 0.68, "along b": 1.8}, "electron_density_of_states_mass_mₑ": 1.4, "effective_density_of_conduction_states_at_300_K_per_cm3": 4e+19, "conduction_bottom_at": "near k = (0, 1, 0.17)", "distance_to_the_next_conduction_band_eV": 0.19, "hole_mass_mₑ": 6.2, "hole_masses_by_direction_mₑ": {"along a": 3.0, "along c": 9.1, "along b": 20}, "hole_density_of_states_mass_mₑ": 9.3, "effective_density_of_valence_states_at_300_K_per_cm3": 7.1e+20, "valence_top_at": "near k = (0.43, 0, 0)", "distance_to_the_next_valence_band_eV": 0.0}, "structure": {"cell": {"a": 5.435, "b": 15.449, "c": 7.205}, "sites": [["Ba", "4c", 0, 0.2851, 0.25], ["Sn", "4c", 0, 0.5792, 0.25], ["Si", "8f", 0, 0.104, 0.5268], ["O", "4a", 0, 0, 0], ["O", "4c", 0, 0.8727, 0.25], ["O", "16h", 0.2463, 0.147, 0.057]], "relaxed_in": "r²SCAN", "starting_structure": "a guess, made by putting other elements into another crystal's structure, and relaxing or resizing it with learned potentials"}, "ground_state": {"method": "r²SCAN", "program": "dft", "energy_above_hull_meV_per_atom": 1, "magnetic_order": "none"}, "run_times": {"this_property": ["r²SCAN single point with band energies, 5 runs (20 atoms, 36 k-points): from 9 s (bands at 40 k-points) to 20 s (bands at 320 k-points) on 16 vCPUs (AMD EPYC), summing to 84 s.", "r²SCAN single point with band energies, 2 runs (20 atoms, 36 k-points): 12 s (bands at 4 k-points) and 12 s (bands at 2 k-points) on 4 vCPUs (AMD EPYC).", "BoltzTraP2, band interpolation and Boltzmann transport (20 atoms, 4 bands, 493 irreducible k-points): 12 s on 4 vCPUs (AMD EPYC).", "Together these used 25 vCPU-minutes."]}}